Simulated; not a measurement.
{"material": "P3₁21 IrGe₄(0001) on R-3c Al₂O₃(01-12)", "family": "metals on semiconductors and insulators", "design": {"substrate": "Al2O3", "film": "IrGe4", "fit": 1}, "method": "One abrupt interface between two stoichiometric slabs in vacuum, at 0 K, with the film strained to the substrate. Indices are on the axes of each space group's standard setting. Each crystal was relaxed beforehand in r²SCAN+rVV10 in VASP. The learned potential PET-MAD ranked its faces and endings, and with D3 chose the arrangement, and but for magnetic metals and some other magnets set the film's thinning and inner displacements and each slab's far face, which DFT holds as they are. r²SCAN+rVV10 in our DFT code (PAW, 480 eV, dipole correction) relaxed up to 6 Å on each side of the interface, and the same atoms of each slab alone, for up to three pairs of endings. The values are those of the pair with the highest work of separation less the cost of its two cuts, which is the potential's less what the bare slabs gain in DFT. That pair's bare film is then compared, by its shape, with a table, made once beforehand, of the substrates that this library's calculations relaxed for the same cut of its face. Here the most like of them lies clearly above the lowest in a cell that tiles this one, of those with no more paired anions. So the film is also started from that lowest slab, strained to fit, and relaxed and run in the same way as the search's. It ends 0.15 J/m² lower, so the work of separation, the film's bare levels and the dipole are that film's. Band edges are those of the unstrained bulk crystals in HSE06, plus any spin–orbit shift, lined up by the atoms' potentials in each slab's middle, and followed to the interface along any field there.", "check_against_measurements": {"summary": "The barriers were compared with published measurements on 249 pairs, whatever face was measured and with a pair's two barriers related by its measured gap, and were 0.45 eV off for electrons and 0.53 for holes (root mean square), with the largest misses on wide gaps. Their differences between two substrates under one metal beat predicting none, though for electrons only narrowly without the gaps of over 5 eV, but those between two metals on one substrate didn't: they were 0.44 eV off against 0.38, though 70% of those measured at 0.2 eV or more had the right sign. The works were compared with those of 62 pairs, mostly from liquid drops on ceramics or glass and then raised by 28% (the median by which the solid metals' calculated surface energies exceed their liquids' measured surface tensions), and were 0.76 J/m² too high on average, most of all on nitrides, SiC and diamond, and their differences were worse than predicting none (1.04 against 0.54 J/m²). The dipole is unchecked. Where two metals' barriers were calculated to differ by 0.65 eV or more, the measured difference was typically a third of that, so a ranking of metals is the calculation's, and may not hold in real contacts. The 25 electron barriers that were calculated at 0.6 eV or less, with 1.5 eV or more for holes, were 0.5 eV too low on average. About a fifth of the library was added after this comparison: most of its magnets, ordered alloys and semimetals, every crystal of over 24 atoms, and those with Pr, Nd or a noble gas. Eleven electron barriers with those metals, seven of them Cr's, were then 0.77 eV off, or 0.43 without Cr on BN, which was 2.2 eV too low. Three more were stopped unfinished.", "properties": {"electron barrier": {"bar": "missed, with an error in a change of substrate of 0.63 eV, against a bar of 0.40 and 1.31 for predicting no change", "least_change_taken_as_resolved": "0.65 eV"}, "hole barrier": {"bar": "missed, with an error in a change of substrate of 0.80 eV, against a bar of 0.40 and 1.71 for predicting no change", "least_change_taken_as_resolved": "0.8 eV"}}, "failed": {"a barrier's change between two metals on one substrate": "an error of 0.44 eV, against a bar of 0.40 and 0.38 for predicting no change", "work of separation": "an error in a change of 1.04 J/m², against a bar of 0.45 and 0.54 for predicting no change"}}, "known_limit": "Against measurements of liquid metals on crystals with a gap, this method's works of separation did worse than predicting no change. They are those of ideal, clean faces, and can be many times the measured ones, above all on diamond, SiC and nitrides. Our DFT code often warns that a k-mesh, which is shifted off Γ, lacks the crystal's symmetry. For 107 bulk crystals with that warning, the HSE06 gaps were within 0.1 eV of VASP's. Its effect on the slabs is untested.", "warnings": ["Nothing tests how far the two crystals would react in time, or whether this interface could be grown. Other faces, endings or oxygen contents can give very different values."], "caution": "Some of these results are doubtful; see the notes after them.", "substrate": {"formula": "Al2O3", "space_group": "R-3c", "lattice_lengths_A": [4.749, 4.749, 12.952], "face": "(01-12)", "cells_in_the_ending": 1, "outer_planes_before_relaxing": "O₂, Al₂ at 0.4 Å, O₂ at 1.1 Å, Al₂ at 1.8 Å", "on_the_relaxed_bare_face": "each element's outermost atom lies at a depth of 0.0 Å for O and 0.4 Å for Al", "hse06_gap_eV": 8.2, "r2scan_rvv10_gap_without_spin_orbit_coupling_eV": 7.18, "spin_orbit_coupling_included": false, "bare_ionisation_energy_eV": 8.26, "bare_electron_affinity_eV": 0.06}, "film": {"formula": "IrGe4", "space_group": "P3_121", "lattice_lengths_A": [6.206, 6.206, 7.779], "face": "(0001)", "cells_in_the_ending": 1, "outer_planes_before_relaxing": "Ge, Ir at 0.4 Å, Ge at 0.8 Å, Ge₂ at 1.7 Å", "on_the_relaxed_bare_face": "each element's outermost atom lies at a depth of 0.0 Å for Ge and 0.5 Å for Ir", "note": "The lattice lengths are the unstrained crystal's, and the bare levels the strained film's.", "bare_work_function_eV": 4.49}, "fit": "3 cells of IrGe₄(0001) on 4 of Al₂O₃(01-12), with [01-10] along [01-1-1], in 97.2 Å² and 275 atoms; the film is strained by +2.0% and −4.8% in the plane and +1.1% along its normal", "values": {"electron_barrier_eV": 4.01, "hole_barrier_eV": 4.19, "work_of_separation_J_per_m2": 0.64, "shortest_distance_across_A": 1.9, "interface_dipole_eV": 0.42}, "standard_errors": {"electron_barrier_eV": 0.12, "hole_barrier_eV": 0.12, "work_of_separation_J_per_m2": 0.01, "shortest_distance_across_A": 0.03, "interface_dipole_eV": 0.21}, "definitions": {"electron_barrier_eV": "The substrate's conduction edge less the Fermi level.", "hole_barrier_eV": "The Fermi level less the substrate's valence edge.", "work_of_separation_J_per_m2": "The energy to part the interface into two relaxed slabs, with the film still strained.", "shortest_distance_across_A": "The shortest distance between an atom of the substrate and one of the film.", "interface_dipole_eV": "How far joining raises the film's levels against the substrate's, from where a common vacuum level puts them.", "standard_errors": "Rough allowances for tied endings or joined cells, a field in a slab, charge in r²SCAN's bands or a semimetal's gap on the k-mesh. They aren't statistical, and leave out the method's own error."}, "search": ["the learned potential PET-MAD, with D3's dispersion, relaxed 48 placings of 3 pairs of endings, and has a work of separation of 0.79 J/m² for this one, against its own bare slabs", "Al₂O₃ ends, before relaxing and in one cell of its face, in O₂, Al₂ at 0.4 Å, O₂ at 1.1 Å, Al₂ at 1.8 Å", "IrGe₄ ends, before relaxing and in one cell of its face, in Ge, Ir at 0.4 Å, Ge at 0.8 Å, Ge₂ at 1.7 Å", "IrGe₄ is chiral, and the search may have laid it in either hand"], "other_endings": ["with IrGe₄ ending in Ge, Ge at 0.9 Å, Ir at 1.3 Å, Ge at 1.7 Å (the cut goes through a plane of Ge₂, and leaves it partly filled, with Ge), the search's own cells rank 0.01 J/m² behind in the same DFT, and that pair was taken no further", "with IrGe₄ ending in Ge₂, Ge at 0.9 Å, Ir at 1.3 Å, Ge at 1.7 Å, the search's own cells rank 0.06 J/m² behind in the same DFT, and that pair was taken no further", "another pair of endings ties with the first, in this ranking or in the potential's alone, so its values could have come first"], "bonding": "shortest distance across 1.90 Å (Ge–O, the film's atom first); contacts within 1.17 times their covalent radii and 0.7 Å of both atoms' shortest: Ge–O 2.1 per nm² at 1.90–1.92 Å, Ir–O 2.1 per nm² at 2.26–2.36 Å, Ge–Al 2.1 per nm² at 2.70–2.76 Å, Ir–Al 3.1 per nm² at 2.72–3.01 Å", "structure": {"cell_A": [[0.0, 10.229, 0.0], [-9.498, -5.115, 0.0], [0.0, 0.0, 43.2]], "symbols": "O O Al Al O O Al Al O O O O Al Al O O Al Al O O O O Al Al O O Al Al O O O O Al Al O O Al Al O O O O Al Al O O Al Al O O O O Al Al O O Al Al O O O O Al Al O O Al Al O O O O Al Al O O Al Al O O O O Al Al O O Al Al O O O O Al Al O O Al Al O O O O Al Al O O Al Al O O O O Al Al O O Al Al O O O O Al Al O O Al Al O O O O Al Al O O Al Al O O O O Al Al O O Al Al O O O O Al Al O O Al Al O O O O Al Al O O Al Al O O O O Al Al O O Al Al O O O O Al Al O O Al Al O O O O Al Al O O Al Al O O Ge Ge Ge Ir Ge Ge Ge Ge Ir Ge Ge Ge Ge Ir Ge Ge Ge Ge Ir Ge Ge Ge Ge Ir Ge Ge Ge Ge Ir Ge Ge Ge Ge Ir Ge Ge Ge Ge Ir Ge Ge Ge Ge Ir Ge Ge Ge Ge Ir Ge Ge Ge Ge Ir Ge Ge Ge Ge Ir Ge Ge Ge Ge Ir Ge Ge Ge Ge Ir Ge Ge Ge Ge Ir Ge", "substrate_atoms": 200, "positions_from_the_learned_potential_A": [[-1.61, 1.02, 6.6], [-0.77, 3.57, 6.6], [-0.13, 0.12, 7.01], [-2.24, 2.68, 7.01], [-3.3, 4.15, 7.52], [-3.82, 1.6, 7.52], [-2.39, 0.47, 8.29], [-4.73, 3.03, 8.29], [-0.73, 4.85, 8.74], [-1.64, 2.29, 8.74], [-4.01, 3.12, 10.02], [-3.11, 0.56, 10.02], [-2.37, 2.35, 10.4], [-0.0, 4.91, 10.41], [-0.92, 1.23, 11.11], [-1.45, 3.79, 11.11], [-4.75, 2.68, 11.82], [-2.37, 0.12, 11.82], [-3.1, 1.91, 12.18], [-4.02, 4.47, 12.18], [-1.65, 0.21, 13.52], [-0.73, 2.76, 13.52], [-0.0, 4.55, 13.88], [-2.37, 2.0, 13.88], [-3.29, 3.44, 14.58], [-3.83, 0.88, 14.58], [-2.37, 4.88, 15.29], [-4.75, 2.32, 15.29], [-0.73, 4.11, 15.65], [-1.65, 1.56, 15.65], [-4.02, 2.41, 16.99], [-3.1, 4.97, 16.99], [-2.37, 1.64, 17.35], [-0.0, 4.2, 17.35], [-0.92, 0.53, 18.05], [-1.46, 3.08, 18.04], [-4.75, 1.97, 18.76], [-2.38, 4.52, 18.75], [-3.1, 1.2, 19.14], [-4.03, 3.76, 19.13], [-1.66, 4.59, 20.41], [-0.69, 2.01, 20.45], [-0.05, 3.85, 20.86], [-2.35, 1.33, 20.82], [-3.3, 2.71, 21.59], [-3.8, 0.15, 21.62], [-2.32, 4.18, 22.43], [-4.84, 1.66, 22.22], [-0.75, 3.35, 22.52], [-1.57, 0.76, 22.58], [-1.61, 6.13, 6.6], [-0.77, 8.69, 6.6], [-0.13, 5.24, 7.01], [-2.24, 7.79, 7.01], [-3.3, -0.96, 7.52], [-3.82, 6.71, 7.52], [-2.39, 5.59, 8.29], [-4.73, -2.08, 8.29], [-0.73, -0.27, 8.74], [-1.64, 7.41, 8.74], [-4.01, -2.0, 10.02], [-3.11, 5.68, 10.02], [-2.37, 7.46, 10.4], [-0.0, 10.02, 10.41], [-0.92, 6.35, 11.11], [-1.45, 8.91, 11.11], [-4.75, -2.44, 11.82], [-2.37, 5.23, 11.82], [-3.1, 7.02, 12.18], [-4.02, -0.65, 12.18], [-1.65, 5.32, 13.52], [-0.73, 7.88, 13.52], [-0.0, 9.67, 13.88], [-2.37, 7.11, 13.88], [-3.29, -1.68, 14.58], [-3.83, 6.0, 14.58], [-2.37, -0.23, 15.29], [-4.75, 7.44, 15.29], [-0.73, 9.23, 15.65], [-1.65, 6.67, 15.65], [-4.02, 7.53, 16.99], [-3.1, -0.15, 16.99], [-2.37, 6.76, 17.35], [-0.0, 9.32, 17.35], [-0.92, 5.65, 18.04], [-1.45, 8.2, 18.05], [-4.74, 7.08, 18.75], [-2.37, -0.58, 18.76], [-3.11, 6.32, 19.14], [-4.01, -1.35, 19.14], [-1.63, -0.51, 20.45], [-0.72, 7.17, 20.46], [-9.47, 3.84, 20.86], [-2.34, 6.32, 20.85], [-3.32, 7.82, 21.58], [-3.83, 5.27, 21.62], [-2.32, -0.96, 22.14], [-4.78, 6.75, 22.07], [-0.77, 8.48, 22.58], [-1.64, 5.89, 22.53], [-6.36, 6.13, 6.6], [-5.51, -1.54, 6.6], [-4.88, 5.24, 7.01], [-6.99, -2.43, 7.01], [-8.05, -0.96, 7.52], [-8.57, -3.52, 7.52], [-7.14, 5.59, 8.29], [-9.48, -2.08, 8.29], [-5.48, -0.27, 8.74], [-6.39, -2.82, 8.74], [-8.76, -2.0, 10.02], [-7.86, 5.68, 10.02], [-7.12, -2.77, 10.4], [-4.75, -0.21, 10.41], [-5.67, 6.35, 11.11], [-6.2, -1.32, 11.11], [-9.5, -2.44, 11.82], [-7.12, 5.23, 11.82], [-7.85, -3.21, 12.18], [-8.77, -0.65, 12.18], [-6.4, 5.32, 13.52], [-5.48, -2.35, 13.52], [-4.75, -0.56, 13.88], [-7.12, -3.12, 13.88], [-8.04, -1.68, 14.58], [-8.58, -4.23, 14.58], [-7.12, -0.23, 15.29], [-9.5, -2.79, 15.29], [-5.48, -1.0, 15.65], [-6.4, 6.67, 15.65], [-8.77, -2.7, 16.99], [-7.85, -0.15, 16.99], [-7.12, -3.47, 17.35], [-4.75, -0.91, 17.35], [-5.67, 5.64, 18.05], [-6.2, -2.03, 18.05], [-0.01, 1.98, 18.76], [-7.13, -0.59, 18.76], [-7.86, -3.92, 19.12], [-8.77, -1.36, 19.14], [-6.39, -0.53, 20.43], [-5.5, 7.15, 20.42], [-4.76, -1.23, 20.82], [-7.17, -3.81, 20.79], [-8.01, -2.4, 21.62], [-8.52, 5.28, 21.67], [-7.07, -0.9, 22.23], [-9.48, -3.4, 22.34], [-5.53, -1.85, 22.56], [-6.26, 5.83, 22.67], [-6.36, 1.02, 6.6], [-5.51, 3.57, 6.6], [-4.88, 0.12, 7.01], [-6.99, 2.68, 7.01], [-8.05, 4.15, 7.52], [-8.57, 1.6, 7.52], [-7.14, 0.47, 8.29], [-9.48, 3.03, 8.29], [-5.48, 4.85, 8.74], [-6.39, 2.29, 8.74], [-8.76, 3.12, 10.02], [-7.86, 0.56, 10.02], [-7.12, 2.35, 10.4], [-4.75, 4.91, 10.41], [-5.67, 1.23, 11.11], [-6.2, 3.79, 11.11], [-9.5, 2.68, 11.82], [-7.12, 0.12, 11.82], [-7.85, 1.91, 12.18], [-8.77, 4.47, 12.18], [-6.4, 0.21, 13.52], [-5.48, 2.76, 13.52], [-4.75, 4.55, 13.88], [-7.12, 2.0, 13.88], [-8.04, 3.44, 14.58], [-8.58, 0.88, 14.58], [-7.12, 4.88, 15.29], [-9.5, 2.32, 15.29], [-5.48, 4.11, 15.65], [-6.4, 1.56, 15.65], [-8.77, 2.41, 16.99], [-7.85, 4.97, 16.99], [-7.12, 1.64, 17.35], [-4.75, 4.2, 17.35], [-5.67, 0.53, 18.04], [-6.21, 3.09, 18.05], [-9.5, 1.97, 18.77], [-7.12, 4.52, 18.75], [-7.85, 1.2, 19.14], [-8.76, 3.77, 19.15], [-6.39, 4.63, 20.45], [-5.47, 2.03, 20.43], [-4.71, 3.83, 20.86], [-7.12, 1.28, 20.87], [-8.06, 2.72, 21.61], [-8.56, 0.16, 21.6], [-7.03, 4.14, 22.15], [-0.08, 6.74, 22.26], [-5.52, 3.32, 22.55], [-6.33, 0.76, 22.55], [-5.06, -0.05, 36.58], [-7.22, -2.64, 36.6], [-9.17, -1.13, 35.69], [-9.33, -3.52, 35.02], [-2.12, 2.58, 34.79], [-4.75, -0.09, 33.85], [-1.33, -0.04, 33.9], [-8.54, -2.62, 32.94], [-6.25, -1.68, 32.5], [-2.93, 0.96, 32.2], [-8.67, 5.5, 31.21], [-0.9, 3.03, 31.27], [-7.49, -1.43, 30.33], [-3.3, -0.1, 29.9], [-1.14, 1.2, 29.49], [-5.48, -0.51, 28.58], [-7.22, -3.24, 28.53], [-9.15, -1.24, 27.72], [-9.41, -3.64, 27.27], [-2.17, 2.58, 26.96], [-4.05, -0.68, 24.97], [-1.21, -0.17, 25.97], [-8.56, -2.96, 24.87], [-6.21, -1.76, 24.75], [-2.38, 1.14, 24.26], [-8.23, 5.07, 36.58], [-0.89, 7.59, 36.6], [-2.83, -1.13, 35.69], [-3.0, 6.71, 35.02], [-5.29, -2.54, 34.79], [-7.92, 5.02, 33.85], [-4.49, 5.07, 33.9], [-2.21, 7.61, 32.94], [-9.42, 3.43, 32.5], [-6.1, 6.08, 32.2], [-2.34, 5.5, 31.21], [-4.06, -2.08, 31.27], [-1.15, 8.8, 30.33], [-6.46, 5.01, 29.9], [-4.32, 6.31, 29.5], [-8.69, 4.57, 28.6], [-0.95, 6.98, 28.55], [-2.96, -1.16, 27.57], [-3.13, 6.58, 27.31], [-5.39, -2.5, 26.94], [-7.98, 4.84, 25.78], [-4.55, 4.96, 26.02], [-2.32, 7.59, 25.13], [-9.48, 3.13, 24.8], [-6.21, 6.11, 24.56], [-1.9, 5.07, 36.58], [-4.06, 2.48, 36.6], [-6.0, 3.99, 35.69], [-6.16, 1.59, 35.02], [-8.45, 2.58, 34.79], [-1.59, 5.02, 33.85], [-7.66, -0.04, 33.9], [-5.38, 2.5, 32.94], [-3.09, 3.43, 32.5], [-9.26, 0.96, 32.2], [-5.5, 0.39, 31.21], [-7.23, 3.03, 31.27], [-4.32, 3.68, 30.33], [-0.13, 5.01, 29.9], [-7.51, 1.2, 29.6], [-2.29, 4.58, 28.55], [-4.08, 1.88, 28.57], [-6.22, 3.98, 27.6], [-6.35, 1.53, 27.47], [-8.63, 2.38, 26.93], [-1.77, 5.01, 25.62], [-7.45, -0.29, 26.21], [-4.97, 1.7, 25.56], [-3.27, 3.25, 24.86], [-9.09, 0.73, 24.72]], "relaxed_positions_A": [[-1.61, 1.02, 6.6], [-0.77, 3.57, 6.6], [-0.13, 0.12, 7.01], [-2.24, 2.68, 7.01], [-3.3, 4.15, 7.52], [-3.82, 1.6, 7.52], [-2.39, 0.47, 8.29], [-4.73, 3.03, 8.29], [-0.73, 4.85, 8.74], [-1.64, 2.29, 8.74], [-4.01, 3.12, 10.02], [-3.11, 0.56, 10.02], [-2.37, 2.35, 10.4], [-0.0, 4.91, 10.41], [-0.92, 1.23, 11.11], [-1.45, 3.79, 11.11], [-4.75, 2.68, 11.82], [-2.37, 0.12, 11.82], [-3.1, 1.91, 12.18], [-4.02, 4.47, 12.18], [-1.65, 0.21, 13.52], [-0.73, 2.76, 13.52], [0.0, 4.55, 13.88], [-2.37, 2.0, 13.88], [-3.29, 3.44, 14.58], [-3.83, 0.88, 14.58], [-2.37, 4.88, 15.29], [-4.75, 2.32, 15.29], [-0.73, 4.11, 15.65], [-1.65, 1.56, 15.65], [-4.02, 2.41, 16.99], [-3.1, 4.97, 16.99], [-2.37, 1.64, 17.35], [0.0, 4.2, 17.35], [-0.92, 0.52, 18.05], [-1.46, 3.08, 18.04], [-4.75, 1.97, 18.76], [-2.38, 4.53, 18.75], [-3.1, 1.2, 19.13], [-4.02, 3.76, 19.13], [-1.66, 4.6, 20.39], [-0.7, 2.01, 20.44], [-0.07, 3.86, 20.85], [-2.35, 1.33, 20.82], [-3.29, 2.71, 21.6], [-3.81, 0.17, 21.59], [-2.32, 4.17, 22.52], [-4.85, 1.66, 22.21], [-0.74, 3.36, 22.51], [-1.56, 0.78, 22.54], [-1.61, 6.13, 6.6], [-0.77, 8.69, 6.6], [-0.13, 5.24, 7.01], [-2.24, 7.79, 7.01], [-3.3, -0.96, 7.52], [-3.82, 6.71, 7.52], [-2.39, 5.59, 8.29], [-4.73, -2.08, 8.29], [-0.73, -0.27, 8.74], [-1.64, 7.41, 8.74], [-4.01, -2.0, 10.02], [-3.11, 5.68, 10.02], [-2.37, 7.46, 10.4], [-0.0, 10.02, 10.41], [-0.92, 6.35, 11.11], [-1.45, 8.91, 11.11], [-4.75, -2.44, 11.82], [-2.37, 5.23, 11.82], [-3.1, 7.02, 12.18], [-4.02, -0.65, 12.18], [-1.65, 5.32, 13.52], [-0.73, 7.88, 13.52], [0.0, 9.67, 13.88], [-2.37, 7.11, 13.88], [-3.29, -1.68, 14.58], [-3.83, 6.0, 14.58], [-2.37, -0.23, 15.29], [-4.75, 7.44, 15.29], [-0.73, 9.23, 15.65], [-1.65, 6.67, 15.65], [-4.02, 7.53, 16.99], [-3.1, -0.15, 16.99], [-2.37, 6.76, 17.35], [0.0, 9.32, 17.35], [-0.92, 5.65, 18.03], [-1.45, 8.2, 18.05], [-4.74, 7.08, 18.75], [-2.37, -0.59, 18.76], [-3.11, 6.32, 19.14], [-4.02, -1.36, 19.14], [-1.64, -0.52, 20.46], [-0.72, 7.17, 20.47], [-9.48, 3.84, 20.87], [-2.34, 6.31, 20.87], [-3.33, 7.82, 21.61], [-3.83, 5.27, 21.64], [-2.34, -0.95, 22.17], [-4.79, 6.75, 22.09], [-0.78, 8.48, 22.61], [-1.63, 5.89, 22.54], [-6.36, 6.13, 6.6], [-5.51, -1.54, 6.6], [-4.88, 5.24, 7.01], [-6.99, -2.43, 7.01], [-8.05, -0.96, 7.52], [-8.57, -3.52, 7.52], [-7.14, 5.59, 8.29], [-9.48, -2.08, 8.29], [-5.48, -0.27, 8.74], [-6.39, -2.82, 8.74], [-8.76, -2.0, 10.02], [-7.86, 5.68, 10.02], [-7.12, -2.77, 10.4], [-4.75, -0.21, 10.41], [-5.67, 6.35, 11.11], [-6.2, -1.32, 11.11], [-9.5, -2.44, 11.82], [-7.12, 5.23, 11.82], [-7.85, -3.21, 12.18], [-8.77, -0.65, 12.18], [-6.4, 5.32, 13.52], [-5.48, -2.35, 13.52], [-4.75, -0.56, 13.88], [-7.12, -3.12, 13.88], [-8.04, -1.68, 14.58], [-8.58, -4.23, 14.58], [-7.12, -0.23, 15.29], [-9.5, -2.79, 15.29], [-5.48, -1.0, 15.65], [-6.4, 6.67, 15.65], [-8.77, -2.7, 16.99], [-7.85, -0.15, 16.99], [-7.12, -3.47, 17.35], [-4.75, -0.91, 17.35], [-5.67, 5.64, 18.05], [-6.2, -2.03, 18.05], [-0.01, 1.98, 18.76], [-7.14, -0.59, 18.76], [-7.86, -3.92, 19.12], [-8.77, -1.36, 19.14], [-6.4, -0.54, 20.42], [-5.5, 7.14, 20.44], [-4.75, -1.23, 20.83], [-7.17, -3.82, 20.79], [-8.01, -2.41, 21.61], [-8.52, 5.28, 21.66], [-7.08, -0.89, 22.19], [-9.47, -3.4, 22.32], [-5.57, -1.84, 22.57], [-6.27, 5.82, 22.7], [-6.36, 1.02, 6.6], [-5.51, 3.57, 6.6], [-4.88, 0.12, 7.01], [-6.99, 2.68, 7.01], [-8.05, 4.15, 7.52], [-8.57, 1.6, 7.52], [-7.14, 0.47, 8.29], [-9.48, 3.03, 8.29], [-5.48, 4.85, 8.74], [-6.39, 2.29, 8.74], [-8.76, 3.12, 10.02], [-7.86, 0.56, 10.02], [-7.12, 2.35, 10.4], [-4.75, 4.91, 10.41], [-5.67, 1.23, 11.11], [-6.2, 3.79, 11.11], [-9.5, 2.68, 11.82], [-7.12, 0.12, 11.82], [-7.85, 1.91, 12.18], [-8.77, 4.47, 12.18], [-6.4, 0.21, 13.52], [-5.48, 2.76, 13.52], [-4.75, 4.55, 13.88], [-7.12, 2.0, 13.88], [-8.04, 3.44, 14.58], [-8.58, 0.88, 14.58], [-7.12, 4.88, 15.29], [-9.5, 2.32, 15.29], [-5.48, 4.11, 15.65], [-6.4, 1.56, 15.65], [-8.77, 2.41, 16.99], [-7.85, 4.97, 16.99], [-7.12, 1.64, 17.35], [-4.75, 4.2, 17.35], [-5.67, 0.53, 18.05], [-6.21, 3.09, 18.05], [-9.5, 1.97, 18.78], [-7.12, 4.52, 18.76], [-7.85, 1.2, 19.14], [-8.76, 3.77, 19.15], [-6.38, 4.63, 20.46], [-5.48, 2.04, 20.42], [-4.7, 3.83, 20.87], [-7.13, 1.28, 20.86], [-8.06, 2.72, 21.62], [-8.57, 0.16, 21.58], [-7.02, 4.14, 22.15], [-0.08, 6.73, 22.26], [-5.52, 3.32, 22.55], [-6.35, 0.76, 22.53], [-5.04, -0.06, 36.64], [-7.2, -2.65, 36.65], [-9.14, -1.14, 35.74], [-9.31, -3.54, 35.08], [-2.1, 2.56, 34.85], [-4.73, -0.11, 33.91], [-1.31, -0.05, 33.95], [-8.52, -2.63, 32.99], [-6.23, -1.69, 32.55], [-2.91, 0.95, 32.25], [-8.65, 5.49, 31.26], [-0.88, 3.02, 31.32], [-7.46, -1.44, 30.39], [-3.28, -0.11, 29.96], [-1.13, 1.21, 29.56], [-5.45, -0.52, 28.59], [-7.16, -3.24, 28.56], [-9.04, -1.3, 27.81], [-9.39, -3.68, 27.34], [-2.12, 2.57, 27.01], [-3.95, -0.67, 24.78], [-1.26, -0.18, 26.08], [-8.58, -2.97, 24.9], [-6.12, -1.75, 24.75], [-2.28, 1.17, 24.25], [-8.21, 5.06, 36.64], [-0.87, 7.58, 36.65], [-2.81, -1.14, 35.74], [-2.98, 6.69, 35.08], [-5.27, -2.55, 34.85], [-7.9, 5.01, 33.91], [-4.47, 5.06, 33.95], [-2.19, 7.6, 32.99], [-9.4, 3.42, 32.55], [-6.08, 6.07, 32.25], [-2.31, 5.49, 31.26], [-4.04, -2.09, 31.32], [-1.13, 8.78, 30.39], [-6.44, 5.0, 29.96], [-4.31, 6.3, 29.58], [-8.66, 4.52, 28.69], [-0.94, 6.96, 28.61], [-2.86, -1.24, 27.75], [-3.15, 6.53, 27.37], [-5.34, -2.48, 26.98], [-8.01, 4.86, 25.87], [-4.56, 4.93, 26.05], [-2.32, 7.62, 25.27], [-9.51, 3.18, 24.83], [-6.22, 6.12, 24.6], [-1.88, 5.06, 36.64], [-4.04, 2.47, 36.65], [-5.98, 3.98, 35.74], [-6.14, 1.58, 35.08], [-8.43, 2.56, 34.85], [-1.57, 5.01, 33.91], [-7.64, -0.05, 33.95], [-5.36, 2.49, 32.99], [-3.07, 3.42, 32.55], [-9.24, 0.95, 32.25], [-5.48, 0.37, 31.26], [-7.21, 3.02, 31.32], [-4.3, 3.67, 30.39], [-0.11, 5.0, 29.96], [-7.5, 1.21, 29.64], [-2.24, 4.54, 28.59], [-4.07, 1.89, 28.62], [-6.2, 3.96, 27.65], [-6.34, 1.53, 27.49], [-8.64, 2.34, 26.96], [-1.81, 5.04, 25.67], [-7.43, -0.3, 26.23], [-4.84, 1.55, 25.65], [-3.25, 3.24, 24.91], [-9.11, 0.77, 24.79]], "largest_force_eV_per_A": 0.063}, "notes_on_the_results": {"warnings": ["The joined cell has rearranged, moving an atom of Ge in IrGe₄ by 1.6 Å, and another search could end elsewhere.", "Alone, the slab of IrGe₄ has rearranged, moving an atom of Ge by 2.0 Å. Its bare levels are that slab's, and the work is measured against it.", "The joined cell is the search's own, and wasn't started again from the lower bare film, so it may not be the lowest. A lower one would have a higher work, and could have another line-up and dipole.", "The comparison with measurements had each search's own bare slabs and joined cell, so it doesn't test a work that is found this way."]}, "run_times": ["structure search with the learned potential PET-MAD and D3 (275 atoms): 1,521 s on 16 vCPUs (AMD EPYC).", "r²SCAN+rVV10 potentials and edges of a bulk crystal in our DFT code (10 atoms): 8 s on 16 vCPUs (AMD EPYC).", "HSE06 band edges of a bulk crystal in our DFT code (10 atoms): 20 s on 16 vCPUs (Intel Xeon).", "r²SCAN+rVV10 relaxation of a slab in our DFT code, 7 runs (75 to 275 atoms): 111 to 878 s each on 16 vCPUs (Intel Xeon).", "r²SCAN+rVV10 single point of a slab in our DFT code, 3 runs (275 atoms): 427 to 522 s each on 60 vCPUs (Intel Xeon).", "r²SCAN+rVV10 single point of a slab in our DFT code, 4 runs (75 to 200 atoms): 81 to 233 s each on 16 vCPUs (AMD EPYC, Intel Xeon).", "r²SCAN+rVV10 relaxation of the film that starts from the table's slab in our DFT code (75 atoms): 205 s on 16 vCPUs (Intel Xeon).", "r²SCAN+rVV10 single point of the film that starts from the table's slab in our DFT code (75 atoms): 190 s on 16 vCPUs (Intel Xeon).", "HSE06 band edges of Al₂O₃, at listed points and over the zone, in our DFT code (10 atoms): 9 s on 16 vCPUs (AMD EPYC)."]}